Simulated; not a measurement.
{"formula": "Ag6TaNbTe8", "space_group": "P-4m2", "property": "orbital make-up of the electronic states", "method": {"name": "r²SCAN+rVV10, with Löwdin's projections of the states", "program": "our DFT code", "known_error": "In our tests on 61 crystals, our DFT code and VASP agreed within 0.05 eV on a centre and 1 point on a share nine times in ten, but another choice of orbitals often changes a share by 10 to 60% of itself, and typically moves a centre by 0.1 eV, or by 0.3 for an early metal's d and 0.7 for a metal's p."}, "notes": ["Our DFT code projects the states on free atoms' orbitals, made orthogonal by Löwdin's method, and our own script averages over energy, so counts and shares are approximate.", "A shell's centre is the mean energy of the middle 80% of its filled states, over all its element's atoms, and its marks are the means around their 10% and 90% points. Its count includes its share of the bonds, so a formally empty shell has one too.", "Energies are from the valence-band top, and states are counted down to −12 eV, or −17 for Ta 5d, Nb 4d, Te 5s and Te 5p. A shell may have gaps between its marks, so its centre is a mean and needn't be a level. Weight in a distant band can pull a mark far out, and the centre too.", "The shares of the highest filled and the lowest empty state are means over any states that are degenerate with them. Those within 0.3 eV can differ, since a flatter band nearby can outweigh that state.", "The rest of the states lies in shells that aren't named, such as most elements' outer s, or in no orbital, as between the atoms. Most metals' empty p shells aren't projected on, so their neighbours' counts and shares take in part of that weight.", "These states are calculated without spin–orbit coupling, which would split Ta 5d and Te 5p.", "The remaining notes are on the crystal's structure and ground state.", "r²SCAN+rVV10 puts Cu's and Ag's filled d levels too high, so such a compound's gap is typically 0.6 to 1.1 eV too narrow, and can close."], "structure": {"cell": {"a": 8.978, "c": 6.342}, "sites": [["Ag", "1a", 0, 0, 0], ["Ag", "1b", 0.5, 0.5, 0], ["Ag", "4i", 0.2494, 0.2494, 0.5], ["Ta", "1c", 0.5, 0.5, 0.5], ["Nb", "1d", 0, 0, 0.5], ["Te", "4j", 0.2461, 0, 0.2536], ["Te", "4k", 0.2545, 0.5, 0.2548]], "relaxed_in": "r²SCAN+rVV10", "starting_structure": "a guess, made by putting other elements into another crystal's structure, and relaxing or resizing it with learned potentials"}, "values": {"filled_shells": {"Ag 4d": {"electrons_per_atom": 9.8, "centre_eV": -4.43, "lower_mark_eV": -5.1, "upper_mark_eV": -2.7}, "Ta 5d": {"electrons_per_atom": 4.0, "centre_eV": -2.5, "lower_mark_eV": null, "upper_mark_eV": -1.1}, "Nb 4d": {"electrons_per_atom": 4.3, "centre_eV": -2.43, "lower_mark_eV": -6.4, "upper_mark_eV": -1.1}, "Te 5s": {"electrons_per_atom": 1.8, "centre_eV": -11.22, "lower_mark_eV": -11.7, "upper_mark_eV": -7.2}, "Te 5p": {"electrons_per_atom": 4.5, "centre_eV": -2.61, "lower_mark_eV": -5.0, "upper_mark_eV": -0.6}}, "shares_within_0.3_eV_of_the_valence_band_top_percent": {"Te 5p": 80, "Ag 4d": 16, "the rest": 3}, "shares_within_0.3_eV_of_the_conduction_band_bottom_percent": {"Nb 4d": 51, "Te 5p": 27, "Ta 5d": 9, "Ag 4d": 6, "Te 5s": 1, "the rest": 7}, "shares_of_the_highest_filled_state_percent": {"Te 5p": 80, "Ag 4d": 17, "the rest": 3}, "shares_of_the_lowest_empty_state_percent": {"Nb 4d": 54, "Te 5p": 25, "Ag 4d": 6, "Ta 5d": 6, "Te 5s": 2, "the rest": 8}}, "ground_state": {"method": "r²SCAN+rVV10", "program": "our DFT code", "energy_above_hull_meV_per_atom": 6, "magnetic_order": "none"}, "notes_on_the_results": {"notes": ["Part of Ta 5d lies far down, among the s bands, which pull its lower mark down to −6.6 eV, so that isn't given as a value."]}, "run_times": {"this_property": ["Our DFT code, r²SCAN+rVV10 single point with density of states (16 atoms, 36 k-points, 441-point k-mesh for the density of states): 64 s on 16 vCPUs (AMD EPYC)."]}}